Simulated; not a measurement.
{"series": "Substitutional Bi at the 1/2⟨111⟩ 71° mixed dislocation in bcc elements", "what_changes": "the host", "about": "These values are gathered from the members' own records, and the series may have further members that aren't given here. A pair of members is compared in the methods that have both. The methods disagree on it if two put it in opposite orders, each by more than any stated margin, and it's otherwise too close to tell if one is within that margin. Signs are counted likewise. A percentage is null where the mean size is within the margin. Agreement between methods doesn't show that they're right.", "quantities": [{"quantity": "the binding energy at the best place found, in eV (positive for attraction)", "methods_and_checks": ["Plane-wave PAW DFT, on periodic arrays of dislocations 1 to 4 nm apart. PBEsol relaxed the structures, or RPBE those of Fe, Co and Ni, and the other methods are single points. This kind of calculation narrowly missed its check against measurements. r²SCAN gave 9 of 13 bindings within a factor of 1.5 (median error 18%), while H in Al, N in Fe, O in Ta and Ag in Al were 36 to 70% too weak. Differences between like cases had 13 of 16 signs right, but a median error of 53%, where 50% was allowed. That covers only the hosts Al, Fe, Ni, Cu, Ag, Ta and W."], "members": [{"member": "Nb", "PBEsol": 0.2, "r²SCAN": 0.11, "RPBE": 0.24}, {"member": "Mo", "PBEsol": 1.5, "r²SCAN": 1.53, "RPBE": 1.5}, {"member": "Ta", "note": "Its record lists doubts.", "PBEsol": 0.4}, {"member": "W", "PBEsol": 2.04, "r²SCAN": 2.15, "RPBE": 2.06}]}]}